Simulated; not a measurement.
{"series": "Adsorption of AcOH on rutile SnO₂(110)", "what_changes": "how the surface is ended", "about": "These values are gathered from the members' own records, and the series may have further members that aren't given here. A pair of members is compared in the methods that have both. The methods disagree on it if two put it in opposite orders, each by more than any stated margin, and it's otherwise too close to tell if one is within that margin. Signs are counted likewise. A percentage is null where the mean size is within the margin. Agreement between methods doesn't show that they're right.", "quantities": [{"quantity": "adsorption energy, in eV", "methods_and_checks": ["Plane-wave PAW DFT, with one adsorbate in a periodic slab's cell. A learned potential proposed the poses, r²SCAN+rVV10 relaxed the best, and the other functionals took its lowest structure, which they relaxed again on metals and left as it was elsewhere, so another form may be lower in them. Each value is for the lowest structure found in which the adsorbate stays whole, counted from the clean slab and the free adsorbate, and is negative for binding. A member that reacted in every start, or in effect in its lowest structure, is missing. Reactions weren't searched for and no barrier was calculated, so a member with no remark on a lower product may be only metastable too. Members can also differ in their cell, as each one's coverage shows, and unlike surfaces in their slab's thickness and in how fully they're ended."], "members": [{"member": "bare rutile SnO₂(110)", "note": "0.8 per nm²; O bonded to the surface's Sn at 2.04 Å, hydrogen-bonded; the search also met a lower product of a reaction, at -3.18 eV in r²SCAN+rVV10", "r²SCAN+rVV10": -1.41, "rev-vdW-DF2": -1.07, "RPBE-D3": -0.7, "HSE06-D3": -1.28, "ωB97M-V": -1.45}, {"member": "fluorinated rutile SnO₂(110), with 4.7 terminal F and 4.7 bridging F per nm²", "note": "0.8 per nm²; O bonded to the surface's Sn at 2.17 Å, hydrogen-bonded; its class is unchecked against measurements", "r²SCAN+rVV10": -0.97, "rev-vdW-DF2": -0.74, "RPBE-D3": -0.44, "HSE06-D3": -0.83, "ωB97M-V": -0.95}, {"member": "hydroxylated rutile SnO₂(110), with 4.7 terminal OH and 4.7 bridging OH per nm²", "note": "0.8 per nm²; hydrogen-bonded; its class is unchecked against measurements", "r²SCAN+rVV10": -0.81, "rev-vdW-DF2": -0.67, "RPBE-D3": -0.55, "HSE06-D3": -0.83, "ωB97M-V": -0.75}], "agreement": {"margin": 0.05, "all methods": {"on_each_member's_sign": {"agree": 3, "disagree": 0}, "on_each_pair's_order": {"agree": 2, "disagree": 1}}, "rev-vdW-DF2 against r²SCAN+rVV10": {"on_each_member's_sign": {"agree": 3, "disagree": 0}, "on_each_pair's_order": {"agree": 3, "disagree": 0}, "mean_difference": 0.237, "mean_absolute_difference_as_percent_of_the_mean_size": 22.3, "mean_absolute_difference_in_changes_between_members_as_percent_of_their_mean_size": 33.3}, "RPBE-D3 against r²SCAN+rVV10": {"on_each_member's_sign": {"agree": 3, "disagree": 0}, "on_each_pair's_order": {"agree": 2, "disagree": 1}, "mean_difference": 0.5, "mean_absolute_difference_as_percent_of_the_mean_size": 47.0, "mean_absolute_difference_in_changes_between_members_as_percent_of_their_mean_size": 75.0}, "HSE06-D3 against r²SCAN+rVV10": {"on_each_member's_sign": {"agree": 3, "disagree": 0}, "on_each_pair's_order": {"agree": 2, "disagree": 0, "too_close_to_tell": 1}, "mean_difference": 0.0833, "mean_absolute_difference_as_percent_of_the_mean_size": 9.1, "mean_absolute_difference_in_changes_between_members_as_percent_of_their_mean_size": 26.7}, "ωB97M-V against r²SCAN+rVV10": {"on_each_member's_sign": {"agree": 3, "disagree": 0}, "on_each_pair's_order": {"agree": 3, "disagree": 0}, "mean_difference": 0.0133, "mean_absolute_difference_as_percent_of_the_mean_size": 3.8, "mean_absolute_difference_in_changes_between_members_as_percent_of_their_mean_size": 16.7}}}]}